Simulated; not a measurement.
{"material": "P6₃/m PrBr₃(11-20) on P-4m2 InGaSb₂(001) [zincblende (100)]", "family": "junctions of semiconductors and insulators", "design": {"substrate": "InGaSb2", "film": "PrBr3", "fit": 1}, "method": "One abrupt interface between two stoichiometric slabs in vacuum, at 0 K, with the film strained to the substrate. Indices are on the axes of each space group's standard setting. Each crystal was relaxed beforehand in r²SCAN+rVV10 in VASP. The learned potential PET-MAD ranked its faces and endings, and with D3 chose the arrangement, and but for magnetic metals and some other magnets set the film's thinning and inner displacements and each slab's far face, which DFT holds as they are. r²SCAN+rVV10 in our DFT code (PAW, 480 eV, dipole correction) relaxed up to 6 Å on each side of the interface, and the same atoms of each slab alone, for up to three pairs of endings. The values are those of the pair with the highest work of separation less the cost of its two cuts, which is the potential's less what the bare slabs gain in DFT. Band edges are those of the unstrained bulk crystals in HSE06, plus any spin–orbit shift from r²SCAN in VASP, lined up by the atoms' potentials in each slab's middle, and followed to the interface along any field there.", "check_against_measurements": {"summary": "The valence offsets were compared with published measurements on 103 pairs, whatever face was measured, and the conduction offsets on 40, many of them derived from measured gaps. They were 0.91 and 0.93 eV off (root mean square). Half of the valence offsets were within 0.38 eV, but 19 missed by over 1 eV, and the worst by 3.9 eV. Sorted afterwards, those with a face that is said to be made neutral by a partly filled plane, or with a warning of a field, did no better than predicting no change, and those with a gap of over 6 eV were about 1.2 eV off. The work and the dipole are unchecked. About a fifth of the library was added after this comparison: most of its magnets, ordered alloys and semimetals, every crystal of over 24 atoms, and those with Pr, Nd or a noble gas.", "properties": {"valence offset": {"bar": "missed, with a mean error in a change of 0.92 eV, against a bar of 0.35 and 1.76 for predicting no change", "least_change_taken_as_resolved": "0.95 eV"}, "conduction offset": {"bar": "missed, with a mean error in a change of 0.70 eV, against a bar of 0.35 and 1.42 for predicting no change", "least_change_taken_as_resolved": "0.95 eV"}}}, "warnings": ["Under this face, InGaSb₂'s ordered cell has planes with unlike shares of In and Ga, where a random alloy's are alike. So its bare levels and the values belong to this ordering and ending, and needn't be the alloy's.", "The 4f electrons of Pr are held in the core, as for a trivalent atom, by pslibrary's PAW files with an added f projector that was set by agreement with VASP.", "InGaSb₂ is a small ordered cell, which stands for a crystal whose mixed atoms are usually disordered. Its gap and band edges may differ from a random one's by a few tenths of an eV.", "In real PrBr₃, 4f levels can lie inside this gap, which may then be narrower by over 1 eV, with a higher valence edge, and neither code has them.", "Nothing tests how far the two crystals would react in time, or whether this interface could be grown. Other faces, endings or oxygen contents can give very different values."], "caution": "Some of these results are doubtful; see the notes after them.", "substrate": {"formula": "InGaSb2", "space_group": "P-4m2", "lattice_lengths_A": [4.445, 4.445, 6.388], "face": "(001)", "cells_in_the_ending": 2, "outer_planes_before_relaxing": "Ga, Sb₂ at 1.5 Å", "on_the_relaxed_bare_face": "each element's outermost atom lies at a depth of 0.0 Å for Sb, 0.0 Å for Ga and 1.8 Å for In", "hse06_gap_eV": 0.11, "r2scan_rvv10_gap_without_spin_orbit_coupling_eV": 0.06, "spin_orbit_coupling_included": true, "bare_ionisation_energy_eV": 4.37, "bare_electron_affinity_eV": 4.26}, "film": {"formula": "PrBr3", "space_group": "P6_3/m", "lattice_lengths_A": [7.934, 7.934, 4.442], "face": "(11-20)", "cells_in_the_ending": 1, "outer_planes_before_relaxing": "Br, Br at 0.8 Å, Br at 1.3 Å, Pr₂ at 2.1 Å (the cut goes through a plane of Br₂, and leaves it partly filled, with Br)", "on_the_relaxed_bare_face": "each element's outermost atom lies at a depth of 0.0 Å for Br and 2.0 Å for Pr", "note": "The lattice lengths are the unstrained crystal's, and the bare levels the strained film's.", "hse06_gap_eV": 4.31, "r2scan_rvv10_gap_without_spin_orbit_coupling_eV": 3.87, "spin_orbit_coupling_included": true, "bare_ionisation_energy_eV": 7.7, "bare_electron_affinity_eV": 3.39}, "fit": "2 cells of PrBr₃(11-20) on 6 of InGaSb₂(001), with [0001] along [010], in 118.5 Å² and 176 atoms; the film is strained by +0.1% and −3.0% in the plane and +1.4% along its normal", "values": {"valence_offset_eV": -3.48, "conduction_offset_eV": 0.71, "work_of_separation_J_per_m2": 0.15, "shortest_distance_across_A": 3.52, "interface_dipole_eV": -0.16, "alignment": "straddling (type I), with the lower conduction edge in InGaSb₂ and the higher valence edge in InGaSb₂"}, "standard_errors": {"work_of_separation_J_per_m2": 0.01, "valence_offset_eV": 0.12, "conduction_offset_eV": 0.12, "interface_dipole_eV": 0.01, "shortest_distance_across_A": 0.03}, "definitions": {"valence_offset_eV": "The film's valence edge less the substrate's.", "conduction_offset_eV": "The film's conduction edge less the substrate's.", "work_of_separation_J_per_m2": "The energy to part the interface into two relaxed slabs, with the film still strained.", "shortest_distance_across_A": "The shortest distance between an atom of the substrate and one of the film.", "interface_dipole_eV": "How far joining raises the film's levels against the substrate's, from where a common vacuum level puts them.", "standard_errors": "Rough allowances for tied endings, a field in a slab, charge in r²SCAN's bands or a semimetal's gap on the k-mesh. They aren't statistical, and leave out the method's own error."}, "search": ["the learned potential PET-MAD, with D3's dispersion, relaxed 32 placings of 2 pairs of endings, and has a work of separation of 0.21 J/m² for this one", "InGaSb₂(001) is made neutral by a partly filled outer plane, and ends, before relaxing and in 2 cells of its face, in Ga, Sb₂ at 1.5 Å", "PrBr₃ ends, before relaxing and in one cell of its face, in Br, Br at 0.8 Å, Br at 1.3 Å, Pr₂ at 2.1 Å (the cut goes through a plane of Br₂, and leaves it partly filled, with Br)", "InGaSb₂'s indices are on its ordered cell's axes, and its (001) is the (100) face of its parent zincblende", "the potential has no spin, and was given La in place of Pr"], "other_endings": ["in the same DFT with InGaSb₂ ending in In, Sb₂ at 1.7 Å, which ranks 0.03 J/m² behind: valence offset −3.72 eV, conduction offset +0.48 eV, dipole −0.14 eV and work of separation 0.17 J/m², with a bare ionisation energy of 4.12 eV for InGaSb₂ and Br–In nearest across (its joined cell's furthest atom, of In, moved 1.45 Å; less sure, for a rearranged joined cell and a rearranged bare slab)", "another pair of endings ties with the first, in this ranking or in the potential's alone, so its values could have come first"], "bonding": "shortest distance across 3.52 Å (Br–Ga, the film's atom first); contacts within 1.17 times their covalent radii and 0.7 Å of both atoms' shortest: none", "structure": {"cell_A": [[0.0, 8.889, 0.0], [-13.334, -4.445, 0.0], [0.0, 0.0, 60.48]], "symbols": "Ga Sb Sb In In Sb Sb Ga Ga Sb Sb In In Sb Sb Ga Ga Sb Sb In In Sb Sb Ga Ga Sb Sb In In Sb Sb Ga Ga Sb Sb In In Sb Sb Ga Ga Sb Sb In In Sb Sb Ga Ga Sb Sb In In Sb Sb Ga Ga Sb Sb In In Sb Sb Ga Ga Sb Sb In In Sb Sb Ga Ga Sb Sb In In Sb Sb Ga Ga Sb Sb In In Sb Sb Ga Ga Sb Sb In In Sb Sb Ga Br Br Br Pr Pr Br Br Br Br Br Br Pr Pr Br Br Br Br Br Br Pr Pr Br Br Br Br Br Br Pr Pr Br Br Br Br Br Br Pr Pr Br Br Br Br Br Br Pr Pr Br Br Br Br Br Br Pr Pr Br Br Br Br Br Br Pr Pr Br Br Br Br Br Br Pr Pr Br Br Br Br Br Br Pr Pr Br Br Br", "substrate_atoms": 96, "positions_from_the_learned_potential_A": [[-11.11, -2.22, 7.29], [-6.67, 4.73, 7.3], [-11.11, 4.17, 7.29], [-8.89, 0.0, 9.08], [-8.89, 4.45, 9.08], [-8.89, -2.22, 10.81], [-8.88, 2.23, 10.81], [-11.11, -2.22, 12.28], [-11.11, 2.22, 12.28], [-6.67, 4.44, 13.77], [-11.11, 4.44, 13.77], [-8.89, -0.0, 15.48], [-8.89, 4.44, 15.48], [-8.89, -2.22, 17.18], [-8.89, 2.22, 17.18], [-11.11, -2.22, 18.67], [-11.11, 2.22, 18.67], [-6.67, 4.44, 20.16], [-11.11, 4.44, 20.16], [-8.89, -0.0, 21.86], [-8.89, 4.44, 21.86], [-8.89, -2.22, 23.57], [-8.89, 2.22, 23.57], [-11.11, -2.22, 25.06], [-11.11, 2.22, 25.06], [-6.63, 4.45, 26.52], [-11.11, 4.44, 26.51], [-8.85, -0.01, 28.2], [-8.87, 4.49, 28.2], [-9.29, -2.19, 29.91], [-8.53, 2.24, 29.91], [-11.04, 2.23, 30.08], [-2.22, 6.67, 7.29], [-11.11, 0.28, 7.3], [-2.22, 4.17, 7.29], [-13.33, -4.44, 9.08], [-0.0, 4.45, 9.08], [-0.0, 6.67, 10.81], [-13.33, -2.22, 10.81], [-2.22, 6.67, 12.28], [-2.22, 2.22, 12.28], [-11.11, 0.0, 13.77], [-2.22, 4.44, 13.77], [0.0, 0.0, 15.48], [0.0, 4.44, 15.48], [0.0, 6.67, 17.18], [0.0, 2.22, 17.18], [-2.22, 6.67, 18.67], [-2.22, 2.22, 18.67], [-11.11, 0.0, 20.16], [-2.22, 4.44, 20.16], [0.0, 0.0, 21.86], [0.0, 4.44, 21.86], [0.0, 6.67, 23.57], [0.0, 2.22, 23.57], [-2.22, 6.67, 25.06], [-2.22, 2.22, 25.06], [-11.1, 0.01, 26.51], [-2.24, 4.45, 26.55], [-13.33, 4.42, 28.24], [-13.31, -0.01, 28.25], [-0.22, 6.64, 30.04], [-13.05, -2.25, 30.01], [-2.22, 2.21, 30.07], [-6.67, 2.22, 7.29], [-2.22, 0.28, 7.3], [-6.66, -0.28, 7.29], [-4.44, 4.45, 9.08], [-4.44, 0.0, 9.08], [-4.45, 2.23, 10.81], [-4.44, 6.67, 10.81], [-6.67, 2.22, 12.28], [-6.67, 6.67, 12.28], [-2.22, -0.0, 13.77], [-6.67, 0.0, 13.77], [-4.44, 4.44, 15.48], [-4.44, 0.0, 15.48], [-4.44, 2.22, 17.18], [-4.44, 6.67, 17.18], [-6.67, 2.22, 18.67], [-6.67, 6.67, 18.67], [-2.22, -0.0, 20.16], [-6.67, 0.0, 20.16], [-4.44, 4.44, 21.86], [-4.44, 0.0, 21.86], [-4.44, 2.22, 23.57], [-4.44, 6.67, 23.57], [-6.67, 2.22, 25.06], [-6.67, 6.67, 25.06], [-2.25, -0.01, 26.55], [-6.63, -0.01, 26.51], [-4.46, 4.49, 28.33], [-4.47, -0.06, 28.34], [-4.73, 2.22, 30.07], [-4.24, 6.66, 30.15], [-6.8, 6.57, 30.5], [-12.1, -1.99, 53.19], [-9.1, 4.68, 52.49], [-5.65, 4.68, 52.11], [-7.38, 2.46, 51.06], [-11.94, 0.23, 51.17], [-0.57, 2.45, 50.24], [-10.26, -1.99, 49.9], [-4.97, 2.46, 49.18], [-7.73, 4.68, 48.94], [-2.43, 4.68, 48.28], [-12.18, 0.23, 47.94], [-0.75, 2.46, 47.03], [-5.27, 4.68, 47.03], [-7.18, 2.47, 46.17], [-3.59, 2.46, 45.77], [-11.64, -1.99, 45.13], [-1.05, 4.68, 44.91], [-9.1, 4.68, 44.26], [-5.51, 4.67, 43.87], [-7.42, 2.46, 43.01], [-11.93, 0.24, 43.01], [-0.52, 2.47, 42.15], [-10.26, -1.99, 41.75], [-4.97, 2.45, 41.11], [-7.72, 4.68, 40.89], [-2.43, 4.68, 40.24], [-12.17, 0.23, 39.84], [-0.75, 2.46, 38.98], [-5.27, 4.68, 38.99], [-7.16, 2.46, 38.0], [-3.59, 2.46, 37.72], [-11.58, -2.0, 37.06], [-1.05, 4.68, 36.83], [-9.07, 4.6, 36.01], [-5.46, 4.65, 35.67], [-7.37, 2.42, 34.79], [-12.0, 0.24, 34.98], [-0.43, 2.48, 33.93], [-10.27, -1.98, 33.56], [-7.15, 4.82, 32.67], [-12.1, 2.46, 53.19], [-9.1, 0.23, 52.49], [-5.65, 0.24, 52.11], [-7.38, -1.99, 51.06], [-11.94, 4.68, 51.17], [-0.57, 6.9, 50.24], [-10.26, 2.46, 49.9], [-4.97, 6.9, 49.18], [-7.73, 0.24, 48.94], [-2.43, 0.23, 48.28], [-12.18, 4.68, 47.94], [-0.75, 6.9, 47.03], [-5.27, 0.24, 47.03], [-7.18, -1.98, 46.17], [-3.59, 6.9, 45.77], [-11.64, 2.45, 45.13], [-1.05, 0.24, 44.91], [-9.1, 0.24, 44.26], [-5.51, 0.23, 43.87], [-7.42, -1.99, 43.01], [-11.93, 4.68, 43.01], [-0.52, 6.91, 42.15], [-10.26, 2.46, 41.75], [-4.97, 6.9, 41.11], [-7.72, 0.24, 40.89], [-2.43, 0.24, 40.24], [-12.17, 4.67, 39.84], [-0.75, 6.9, 38.98], [-5.27, 0.24, 38.99], [-7.21, -1.99, 38.05], [-3.61, 6.9, 37.7], [-11.61, 2.47, 37.05], [-1.05, 0.24, 36.83], [-9.08, 0.3, 36.06], [-5.44, 0.24, 35.7], [-7.43, -1.99, 34.95], [-12.0, 4.69, 34.96], [-0.4, 6.91, 33.93], [-10.25, 2.44, 33.45], [-7.19, 0.05, 32.73]], "relaxed_positions_A": [[-11.11, -2.22, 7.29], [-6.67, 4.73, 7.3], [-11.11, 4.17, 7.29], [-8.89, 0.0, 9.08], [-8.89, 4.45, 9.08], [-8.89, -2.22, 10.81], [-8.88, 2.23, 10.81], [-11.11, -2.22, 12.28], [-11.11, 2.22, 12.28], [-6.67, 4.44, 13.77], [-11.11, 4.44, 13.77], [-8.89, 0.0, 15.48], [-8.89, 4.44, 15.48], [-8.89, -2.22, 17.18], [-8.89, 2.22, 17.18], [-11.11, -2.22, 18.67], [-11.11, 2.22, 18.67], [-6.67, 4.44, 20.16], [-11.11, 4.44, 20.16], [-8.89, 0.0, 21.86], [-8.89, 4.44, 21.86], [-8.89, -2.22, 23.57], [-8.89, 2.22, 23.57], [-11.11, -2.22, 25.06], [-11.11, 2.22, 25.06], [-6.63, 4.45, 26.54], [-11.12, 4.44, 26.52], [-8.88, 0.02, 28.2], [-8.88, 4.47, 28.2], [-9.22, -2.19, 29.97], [-8.57, 2.25, 29.98], [-11.08, 2.23, 30.01], [-2.22, 6.67, 7.29], [-11.11, 0.28, 7.3], [-2.22, 4.17, 7.29], [-13.33, -4.44, 9.08], [0.0, 4.45, 9.08], [-0.0, 6.67, 10.81], [-13.33, -2.22, 10.81], [-2.22, 6.67, 12.28], [-2.22, 2.22, 12.28], [-11.11, 0.0, 13.77], [-2.22, 4.44, 13.77], [0.0, 0.0, 15.48], [0.0, 4.44, 15.48], [0.0, 6.67, 17.18], [0.0, 2.22, 17.18], [-2.22, 6.67, 18.67], [-2.22, 2.22, 18.67], [-11.11, 0.0, 20.16], [-2.22, 4.44, 20.16], [0.0, 0.0, 21.86], [0.0, 4.44, 21.86], [0.0, 6.67, 23.57], [0.0, 2.22, 23.57], [-2.22, 6.67, 25.06], [-2.22, 2.22, 25.06], [-11.12, 0.0, 26.52], [-2.23, 4.44, 26.55], [-13.33, 4.43, 28.25], [-13.33, -0.01, 28.25], [-0.26, 6.65, 30.06], [-13.02, -2.24, 30.05], [-2.2, 2.22, 30.09], [-6.67, 2.22, 7.29], [-2.22, 0.28, 7.3], [-6.66, -0.28, 7.29], [-4.44, 4.45, 9.08], [-4.44, 0.0, 9.08], [-4.45, 2.23, 10.81], [-4.44, 6.67, 10.81], [-6.67, 2.22, 12.28], [-6.67, 6.67, 12.28], [-2.22, 0.0, 13.77], [-6.67, 0.0, 13.77], [-4.44, 4.44, 15.48], [-4.44, 0.0, 15.48], [-4.44, 2.22, 17.18], [-4.44, 6.67, 17.18], [-6.67, 2.22, 18.67], [-6.67, 6.67, 18.67], [-2.22, 0.0, 20.16], [-6.67, 0.0, 20.16], [-4.44, 4.44, 21.86], [-4.44, 0.0, 21.86], [-4.44, 2.22, 23.57], [-4.44, 6.67, 23.57], [-6.67, 2.22, 25.06], [-6.67, 6.67, 25.06], [-2.24, 0.0, 26.55], [-6.63, -0.0, 26.53], [-4.44, 4.46, 28.31], [-4.44, 0.0, 28.31], [-4.72, 2.23, 30.12], [-4.19, 6.68, 30.14], [-6.71, 6.68, 30.11], [-12.11, -2.01, 53.2], [-9.11, 4.65, 52.49], [-5.66, 4.66, 52.12], [-7.4, 2.43, 51.07], [-11.95, 0.21, 51.17], [-0.59, 2.43, 50.25], [-10.27, -2.01, 49.91], [-4.98, 2.43, 49.18], [-7.75, 4.66, 48.95], [-2.45, 4.65, 48.29], [-12.19, 0.21, 47.94], [-0.77, 2.43, 47.03], [-5.28, 4.66, 47.04], [-7.2, 2.44, 46.18], [-3.6, 2.43, 45.78], [-11.65, -2.02, 45.14], [-1.06, 4.66, 44.91], [-9.11, 4.66, 44.27], [-5.52, 4.65, 43.87], [-7.43, 2.43, 43.01], [-11.95, 0.21, 43.02], [-0.53, 2.44, 42.16], [-10.27, -2.01, 41.76], [-4.98, 2.43, 41.12], [-7.73, 4.66, 40.89], [-2.44, 4.66, 40.25], [-12.19, 0.2, 39.85], [-0.77, 2.43, 38.99], [-5.28, 4.66, 39.0], [-7.18, 2.43, 38.11], [-3.6, 2.43, 37.76], [-11.63, -2.01, 37.15], [-1.07, 4.66, 36.88], [-9.13, 4.63, 36.19], [-5.48, 4.65, 35.81], [-7.45, 2.41, 34.93], [-11.97, 0.21, 35.05], [-0.39, 2.44, 34.04], [-10.29, -2.01, 33.66], [-7.29, 4.65, 32.92], [-12.11, 2.43, 53.2], [-9.11, 0.21, 52.49], [-5.66, 0.21, 52.12], [-7.4, -2.01, 51.07], [-11.95, 4.65, 51.17], [-0.59, 6.87, 50.25], [-10.27, 2.43, 49.91], [-4.98, 6.88, 49.18], [-7.75, 0.21, 48.95], [-2.45, 0.21, 48.29], [-12.19, 4.65, 47.94], [-0.77, 6.88, 47.03], [-5.28, 0.21, 47.04], [-7.2, -2.0, 46.18], [-3.6, 6.88, 45.78], [-11.65, 2.43, 45.14], [-1.06, 0.22, 44.91], [-9.11, 0.21, 44.27], [-5.52, 0.2, 43.87], [-7.43, -2.01, 43.01], [-11.95, 4.66, 43.02], [-0.53, 6.89, 42.16], [-10.27, 2.43, 41.76], [-4.98, 6.87, 41.12], [-7.73, 0.22, 40.89], [-2.44, 0.21, 40.25], [-12.19, 4.65, 39.85], [-0.77, 6.88, 38.99], [-5.28, 0.21, 39.0], [-7.19, -2.01, 38.11], [-3.6, 6.88, 37.75], [-11.63, 2.43, 37.15], [-1.07, 0.21, 36.88], [-9.12, 0.22, 36.2], [-5.48, 0.21, 35.82], [-7.47, -2.03, 34.96], [-11.97, 4.66, 35.05], [-0.38, 6.89, 34.03], [-10.28, 2.43, 33.63], [-7.29, 0.14, 32.92]], "largest_force_eV_per_A": 0.038}, "notes_on_the_results": {"warnings": ["InGaSb₂'s bare levels, and so the dipole, are those of its partly filled plane, and may be far from a real surface's. So may the line-up, where the crystals hardly bond.", "r²SCAN inverts InGaSb₂'s bands, at least with spin–orbit coupling, so its shifts are those of its p and s levels at Γ, which were told apart once beforehand. Its edges are less sure for that.", "PrBr₃'s bare levels, and so the dipole, are those of its partly filled plane, and may be far from a real surface's. So may the line-up, where the crystals hardly bond.", "The joined cell has rearranged, moving an atom of Ga in InGaSb₂ by 1.4 Å, and another search could end elsewhere.", "Alone, the slab of InGaSb₂ has rearranged, moving an atom of Ga by 1.4 Å, much as in the joined cell. Its bare levels are that slab's, and the work is measured against it."]}, "run_times": ["structure search with the learned potential PET-MAD and D3 (176 atoms): 475 s on 16 vCPUs (AMD EPYC).", "r²SCAN+rVV10 potentials and edges of a bulk crystal in our DFT code, 2 runs (4 to 8 atoms): 4 to 11 s each on 16 vCPUs (AMD EPYC, Intel Xeon).", "HSE06 band edges of a bulk crystal in our DFT code (4 atoms): 6 s on 16 vCPUs (AMD EPYC).", "HSE06 band edges of a bulk crystal in our DFT code (8 atoms): 16 s on 16 vCPUs (AMD EPYC).", "r²SCAN+rVV10 relaxation of a slab in our DFT code, 5 runs (80 to 176 atoms): 84 to 951 s each on 16 vCPUs (AMD EPYC, Intel Xeon).", "r²SCAN+rVV10 single point of a slab in our DFT code, 5 runs (80 to 176 atoms): 76 to 396 s each on 16 vCPUs (AMD EPYC, Intel Xeon)."]}